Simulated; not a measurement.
{"title": "Diffusion of Ir through Ni₂Si, as an interstitial", "series": ["Guests in Ni₂Si, between the sites", "Ir in silicides, between the sites"], "method": "Plane-wave PAW DFT in our DFT code, in a neutral periodic cell of the ideal crystal, of fixed size, at 0 K, with no zero-point energy or spin–orbit coupling. The learned potential PET-OMat-S 1.0 proposed starting structures, and gives none of the values. r²SCAN relaxed them with quicker settings: a 2×2×2 k-mesh, a smearing of 0.2 eV, coarser grids, larger cores for a host's late metals, and plane waves that fade out around 390 eV. r²SCAN's energies are single points at those structures, on a 7×7×6 mesh (interpolated from a coarser one) with that cutoff at 570 eV and a search for lower electronic and magnetic states, and are extrapolated from a smearing of 0.1 eV to none. PBEsol, RPBE and optB86b-vdW gave single points on the coarse mesh, with spin only where r²SCAN has moments and with those structures stretched to each one's own lattice, and take r²SCAN's correction for the mesh.", "search": "The potential found 29 forms and tried 102 paths between them. r²SCAN then made 41 relaxations, screened the saddles that could matter by single points, and made 24 climbing-image elastic bands, from bent starts. No saddle's vibrations were calculated. The search lets the guest push out a host atom that stays near, but adds no other defect to the ideal crystal. This is diffusion through the perfect lattice, while in a real film grain boundaries are often much faster.", "definitions": "The migration barrier is the highest saddle of the lowest path found on which the guest can travel without end, over the defect's lowest form. The highest saddle over the guest's own element is the solution energy plus the barrier. The guest comes from face-centred cubic Ir. A relaxation volume is by how much the defect would swell the crystal at a fixed shape (which the bulk modulus also assumes), and directions are on the conventional cell's three axes.", "known_errors": "Interstitials' barriers in compounds haven't been checked against measurements. In tests, a final mesh 1.6 times as dense moved 9 barriers by 0.01 eV on average (0.4% of their size, and 0.03 eV at most), and 21 vacancies' formation energies by 0.03 eV on average (1.4% of their size, and 0.13 eV at most). Cells of twice the size moved 14 barriers by 0.09 eV on average (3.0% of their size, and 0.39 eV at most), and 12 vacancies' formation energies by 0.07 eV on average (2.3% of their size, and 0.29 eV at most). VASP in our DFT code's place moved 7 barriers by 0.01 eV on average (0.3% of their size, and 0.02 eV at most), and 4 vacancies' formation energies by 0.01 eV on average (0.3% of their size, and 0.02 eV at most). The search can miss a lower path or form. Of 53 routes that a test searched again, twice as hard and with other potentials, 4 ended with a saddle or a resting form over 0.1 eV lower, and 2 with one that much higher, by up to 23% of the barrier. ", "doubts": ["Some of these results are doubtful; see the notes after them."], "host": {"name": "Ni₂Si", "structure": "Co₂Si type", "space_group": "Pnma (62)", "r²SCAN lattice constants, Å": [4.93, 3.698, 7.01], "r²SCAN bulk modulus, GPa": 219, "supercell": "96 sites, at least 10.19 Å from their images", "formation energy, eV per atom": {"r²SCAN": -0.53, "PBEsol": -0.62, "RPBE": -0.51, "optB86b-vdW": -0.54}, "r²SCAN mean Bader charges, e": {"Ni": -0.28, "Si": 0.56}, "r²SCAN chemical potentials, in eV from the pure elements'": {"Ni-rich": {"Ni": 0.0, "Si": -1.58}, "Si-rich": {"Ni": -0.79, "Si": 0.0}}}, "values": {"migration barrier, eV": {"r²SCAN": 1.88, "PBEsol": 1.9, "RPBE": 1.61, "optB86b-vdW": 1.7}, "solution energy, eV": {"r²SCAN": 3.01, "PBEsol": 3.16, "RPBE": 2.64, "optB86b-vdW": 2.89}, "highest saddle over the guest's own element, eV": {"r²SCAN": 4.89, "PBEsol": 5.06, "RPBE": 4.25, "optB86b-vdW": 4.59}, "directions": "That barrier is for travel along [0 1 0] or any equivalent.", "migration barrier in all three dimensions, eV": {"r²SCAN": 2.02, "PBEsol": 1.99, "RPBE": 1.68, "optB86b-vdW": 1.79}, "agreement": "r²SCAN, PBEsol, RPBE and optB86b-vdW put the migration barrier from 1.61 to 1.90 eV, a spread of 15% of r²SCAN's value."}, "rates": {"about": "Each is log₁₀ of a rate in s⁻¹, as ν exp(−E/kT) with that functional's energy. ν is 2 THz, the frequency in a sine-shaped well of the limiting hop's r²SCAN height, length and mass. That leaves out the entropy and the number of equivalent hops, which can add two or more decades, and an error of 0.1 eV is 0.75 decades at 400 °C.", "one interstitial's passages over the highest saddle": {"100 °C": {"r²SCAN": -13.1, "PBEsol": -13.3, "RPBE": -9.4, "optB86b-vdW": -10.7}, "400 °C": {"r²SCAN": -1.8, "PBEsol": -1.9, "RPBE": 0.2, "optB86b-vdW": -0.4}, "800 °C": {"r²SCAN": 3.5, "PBEsol": 3.4, "RPBE": 4.7, "optB86b-vdW": 4.3}}}, "the lowest form, in r²SCAN": {"form": "The guest is on a site of Ni, 0.14 Å from its centre. Empty or shared site: Ni (2.4 Å from the guest). An atom of Ni (2.8 Å from the guest) lies off the sites, 2.04 Å from an atom of Si. An atom of Ni (2.8 Å from the guest) lies off the sites, 2.04 Å from an atom of Si.", "guest's nearest atoms' distances, Å": {"Si": [2.36, 2.39, 2.39, 2.41, 2.65], "Ni": [2.65, 2.65, 2.66, 2.69, 2.69, 2.81, 2.82, 2.82, 2.82]}, "guest's Bader charge, e": -1.54, "guest's Bader volume, Å³": 18.2, "guest's moment, μB": 0.0, "relaxation volume, Å³": 22.4, "atoms around the guest (x y z from it, Å)": "Si -2.30 0.00 0.55; Si 0.77 -1.99 -1.08; Si 0.77 1.99 -1.08; Si 0.19 0.00 2.40; Si 2.61 0.00 0.45; Ni 1.44 1.89 1.17; Ni 1.44 -1.89 1.17; Ni 1.86 0.00 -1.90; Ni -1.75 -1.95 -0.64; Ni -1.75 1.95 -0.64; Ni -0.56 1.05 -2.55; Ni -0.56 -1.06 -2.55; Ni -1.03 1.89 1.82; Ni -1.03 -1.89 1.82; Ni -2.99 0.00 -1.72"}, "the highest saddle, in r²SCAN": {"on a hop in which": "an atom of Ni moves 2.66 Å, an atom of Ni moves 2.6 Å, the guest moves 2.56 Å and an atom of Ni moves 1.1 Å", "guest's nearest atoms' distances, Å": {"Si": [2.19, 2.37, 2.42], "Ni": [2.28, 2.33, 2.37, 2.77, 2.78, 2.83]}, "guest's Bader charge, e": -1.51, "guest's Bader volume, Å³": 17.9, "guest's moment, μB": 0.0, "relaxation volume, Å³": 26.4, "atoms around the guest (x y z from it, Å)": "Si -1.96 0.97 0.14; Ni 1.93 1.14 0.43; Ni -0.08 -1.50 -1.78; Ni -1.18 -1.36 1.53; Si 1.14 0.67 -1.97; Si 1.51 -0.98 1.62; Ni 2.45 -1.07 -0.69; Ni -1.49 0.70 -2.24; Ni -0.05 2.54 -1.24; Ni -2.55 -1.13 -0.62; Ni -0.66 2.58 1.20; Ni 0.38 0.81 2.80; Ni 0.92 -2.81 0.38; Si -1.32 -2.96 -0.08; Ni -2.17 0.80 2.40"}, "path": {"about": "Energies here are r²SCAN's with the quicker settings, over form A, which is the lowest with the final ones. These hops can be repeated without end, and each round advances the guest by 3.7 Å along [0 1 0] on average.", "forms": {"A": {"energy, eV": 0.0, "form": "The guest is on a site of Ni, 0.14 Å from its centre. Empty or shared site: Ni (2.4 Å from the guest). An atom of Ni (2.8 Å from the guest) lies off the sites, 2.04 Å from an atom of Si. An atom of Ni (2.8 Å from the guest) lies off the sites, 2.04 Å from an atom of Si."}, "B": {"energy, eV": 0.38, "form": "The guest is on a site of Ni, 0.05 Å from its centre. Empty or shared site: Ni (4.0 Å from the guest). An atom of Ni (3.8 Å from the guest) lies off the sites, 2.05 Å from an atom of Si. An atom of Ni (4.4 Å from the guest) lies off the sites, 2.08 Å from an atom of Si."}, "C": {"energy, eV": 0.15, "form": "The guest is on a site of Ni, 0.11 Å from its centre. Empty or shared site: Ni (2.5 Å from the guest). An atom of Ni (2.6 Å from the guest) lies off the sites, 2.07 Å from an atom of Si. An atom of Ni (2.9 Å from the guest) lies off the sites, 2.15 Å from an atom of Ni."}, "D": {"energy, eV": 0.14, "form": "The guest is on a site of Ni, 0.07 Å from its centre. Empty or shared sites: Ni (3.4 Å from the guest), Ni (5.7 Å from the guest). An atom of Ni (2.6 Å from the guest) lies off the sites, 2.09 Å from an atom of Si. An atom of Ni (4.4 Å from the guest) lies off the sites, 2.14 Å from an atom of Ni. An atom of Ni (6.0 Å from the guest) lies off the sites, 2.14 Å from an atom of Si."}, "E": {"energy, eV": 0.01, "form": "The guest is on a site of Ni, 0.18 Å from its centre. Empty or shared site: Ni (3.3 Å from the guest). An atom of Ni (2.7 Å from the guest) lies off the sites, 2.06 Å from an atom of Si. An atom of Ni (3.9 Å from the guest) lies off the sites, 2.05 Å from an atom of Si."}, "F": {"energy, eV": 0.08, "form": "The guest is on a site of Ni, 0.07 Å from its centre. Empty or shared sites: Ni (2.5 Å from the guest), Ni (2.5 Å from the guest). An atom of Ni (2.6 Å from the guest) lies off the sites, 2.11 Å from an atom of Si. An atom of Ni (2.7 Å from the guest) lies off the sites, 2.17 Å from an atom of Si. An atom of Ni (2.9 Å from the guest) lies off the sites, 2.1 Å from an atom of Si."}}, "hops": [{"from": "A", "to": "B", "in which": "an atom of Ni moves 2.19 Å, an atom of Ni moves 2.12 Å, an atom of Ni moves 1.73 Å and an atom of Ni moves 1.02 Å", "top, eV": 1.37}, {"from": "B", "to": "C", "in which": "an atom of Ni moves 1.89 Å, an atom of Ni moves 1.48 Å and an atom of Ni moves 1.06 Å", "top, eV": 0.65}, {"from": "C", "to": "D", "in which": "an atom of Ni moves 2.66 Å, an atom of Ni moves 2.6 Å, the guest moves 2.56 Å and an atom of Ni moves 1.1 Å", "top, eV": 1.84}, {"from": "D", "to": "E", "in which": "an atom of Ni moves 1.71 Å and an atom of Ni moves 1.35 Å", "top, eV": 0.57}, {"from": "E", "to": "F", "in which": "an atom of Ni moves 1.13 Å and an atom of Ni moves 1.07 Å", "top, eV": 0.28}, {"from": "F", "to": "E", "in which": "an atom of Ni moves 1.13 Å and an atom of Ni moves 1.07 Å", "top, eV": 0.28}, {"from": "E", "to": "D", "in which": "an atom of Ni moves 1.71 Å and an atom of Ni moves 1.35 Å", "top, eV": 0.57}, {"from": "D", "to": "C", "in which": "an atom of Ni moves 2.66 Å, an atom of Ni moves 2.6 Å, the guest moves 2.56 Å and an atom of Ni moves 1.1 Å", "top, eV": 1.84}, {"from": "C", "to": "B", "in which": "an atom of Ni moves 1.89 Å, an atom of Ni moves 1.48 Å and an atom of Ni moves 1.06 Å", "top, eV": 0.65}, {"from": "B", "to": "A", "in which": "an atom of Ni moves 2.19 Å, an atom of Ni moves 2.12 Å, an atom of Ni moves 1.73 Å and an atom of Ni moves 1.02 Å", "top, eV": 1.37}]}, "notes_on_the_results": {"doubts": ["With the lowest interstitial the whole cell distorts (its far half by 0.10 Å), so that energy may depend much on the cell's size."]}, "run_times": ["r²SCAN relaxation of the perfect supercell, in our DFT code (96 atoms): 31 s on 16 vCPUs (AMD EPYC).", "r²SCAN single points at the full cutoff, on the fine mesh with a search for lower electronic states, and on the coarse mesh, in our DFT code, 6 runs (96 to 97 atoms): 31 to 48 s each on one H100.", "single points in PBEsol, RPBE, optB86b-vdW, in our DFT code, 2 runs (96 to 97 atoms): 9 to 27 s each on one H100.", "relaxations of a reference crystal or molecule in each functional, in our DFT code, 8 runs (1 to 12 atoms): 8 to 124 s each on 8 vCPUs (AMD EPYC, AMD EPYC 9755, Intel Xeon 6975P-C).", "a search for forms and paths with the learned potential PET-OMat-S 1.0, which only proposes structures (97 atoms): 2,083 s on 8 vCPUs (Intel Xeon).", "a stretch of the search for the lowest path, which is many r²SCAN relaxations and elastic bands, in our DFT code (97 atoms): 562 s on one H100."]}